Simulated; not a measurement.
{"formula": "Ag2TiTe3O12", "space_group": "C2/m", "property": "effective masses", "method": {"name": "r²SCAN without spin–orbit coupling or phonons, as the bare bands' conductivity masses, averaged over each edge's carriers at 300 K", "program": "The DFT code and BoltzTraP2 26.3.1"}, "notes": ["A carrier's mass is the harmonic mean over directions.", "The distance to the next band is the least at one k-point, among the states within 0.1 eV of the edge.", "Spin–orbit coupling on its heavy atoms can change the masses markedly.", "Coordinates of k are in the reciprocal axes of the conventional cell.", "The remaining notes are on the crystal's structure and ground state.", "r²SCAN puts Cu's and Ag's filled d levels too high, so such a compound's gap is typically 0.8 to 1.5 eV too narrow, and can close."], "caution": "Some of these results are doubtful; see the notes after them.", "values": {"electron_mass_mₑ": 0.5, "electron_masses_by_direction_mₑ": {"at 6° from [10−1]": 0.43, "along b": 0.52, "at 26° from the normal to the ab plane": 0.55}, "electron_density_of_states_mass_mₑ": 0.48, "effective_density_of_conduction_states_at_300_K_per_cm3": 8.5e+18, "conduction_bottom_at": "Γ", "distance_to_the_next_conduction_band_eV": 1.33, "hole_mass_mₑ": 2.0, "hole_masses_by_direction_mₑ": {"at 2° from c": 0.85, "at 2° from the normal to the bc plane": 5.2, "along b": 8.8}, "hole_density_of_states_mass_mₑ": 3.3, "effective_density_of_valence_states_at_300_K_per_cm3": 1.5e+20, "valence_top_at": "zone-boundary point k = (1, 0, 0)", "distance_to_the_next_valence_band_eV": 0.03}, "structure": {"cell": {"a": 12.376, "b": 7.145, "c": 7.17, "beta": 124.85}, "sites": [["Ag", "4e", 0.25, 0.25, 0], ["Ti", "2c", 0, 0, 0.5], ["Te", "2a", 0, 0, 0], ["Te", "4f", 0.25, 0.25, 0.5], ["O", "4i", 0.0679, 0, 0.8225], ["O", "4i", 0.3215, 0, 0.5659], ["O", "8j", 0.1283, 0.1909, 0.5677], ["O", "8j", 0.1268, 0.1968, 0.1752]], "relaxed_in": "r²SCAN", "starting_structure": "a guess, made by putting other elements into another crystal's structure, and relaxing or resizing it with learned potentials"}, "ground_state": {"method": "r²SCAN", "program": "dft", "energy_above_hull_meV_per_atom": 0, "magnetic_order": "none"}, "notes_on_the_results": {"notes": ["The gap of these bands, 1.39 eV, is well under HSE06's with spin–orbit coupling, 2.47, so their edges may be other states than the real ones, or have other shapes."], "on_the_method": {"known_error": "These bands' gap is far from HSE06's, which our tests don't cover, and a light band's mass can then be off by a factor of two or more."}}, "run_times": {"this_property": ["r²SCAN single point with band energies, 5 runs (18 atoms, 48 k-points): from 9 s (bands at 58 k-points) to 29 s (bands at 320 k-points) on 16 vCPUs (AMD EPYC), summing to 94 s.", "r²SCAN single point with band energies (18 atoms, 48 k-points, bands at 5 k-points): 14 s on 4 vCPUs (AMD EPYC).", "BoltzTraP2, band interpolation and Boltzmann transport (18 atoms, 5 bands, 581 irreducible k-points): 27 s on 4 vCPUs (AMD EPYC).", "Together these used 28 vCPU-minutes."]}}